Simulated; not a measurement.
{"series": "Wet etching by OH⁻, with 3 further water molecules: M(OH)F₂–OM(OH)₃", "what_changes": "the element M", "about": "These values are gathered from the members' own records, and the series may have further members that aren't given here. A pair of members is compared in the methods that have both. The methods disagree on it if two put it in opposite orders, each by more than any stated margin, and it's otherwise too close to tell if one is within that margin. Signs are counted likewise. A percentage is null where the mean size is within the margin. Agreement between methods doesn't show that they're right.", "quantities": [{"quantity": "the free-energy barrier at 25 °C, in kJ/mol, as the largest rise from the separate reactants, their complex or an intermediate", "methods_and_checks": ["Each cluster is a free molecule, whose name gives the bond that breaks after a dash, or as atoms 1 and 2 of its SMILES, and one step's rate isn't a film's etch rate. The functionals' values are def2-TZVPD single points by PySCF 2.15.1, in SMD water unless another continuum is named, on B3LYP-D4's structures, which a learned potential proposed, and with B3LYP-D4's vibrations. Any CCSD(T) is Psi4 1.11's DLPNO, with MP2's correction to the basis limit and ωB97M-V's solvation. The separate reactants are the cluster alone, and the etchant with its waters, each at 1 mol/L but for water, which is pure. Every method's barrier is along the path whose top is the lowest found by ωB97M-V, though it may start from a minimum beside that path, and every method's highest free energy is on that same path, which needn't be the lowest by the other methods. These calculations missed their check against measurements. ωB97M-V's barriers are 13 kJ/mol (17%) off on average for molecules in water, and order 49 of 53 clearly different pairs rightly, but its differences are about as far off as the measured ones are large. Against films' etch rates it's 27 kJ/mol (30%) off for Si, Ge and their compounds, and 44 (54%) too low for metals' oxides. It orders only 24 of 35 clear pairs of films rightly, and wrongly makes nitride faster than silica in dilute HF, and Ge slower than Si in H₂O₂.", "Water's own path also runs in such a bath, so a barrier above water's doesn't mean that this etchant slows the step.", {"for": ["Sn(OH)F₂–OSn(OH)₃", "Ti(OH)F₂–OTi(OH)₃", "Zr(OH)F₂–OZr(OH)₃", "Hf(OH)F₂–OHf(OH)₃"], "about": "A metal starts with at most four neighbours here, fewer than it has in many solids, and so may react far more easily than its film. Its levels include its uptake of water, which is taken to be fast, so they aren't like for like with a nonmetal's. It can take up only the case's own few waters, which it shares with any second metal, so it may still have too few."}], "members": [{"member": "Si(OH)F₂–OSi(OH)₃", "note": "Associative.", "ωB97M-V": 59.9, "PBE0-D3(BJ)": 53.0, "r²SCAN-D4": 51.8, "LC-ωPBE-D3(BJ)": 59.3, "ωB97M-V in C-PCM": 56.6}, {"member": "Ge(OH)F₂–OGe(OH)₃", "note": "Associative.", "ωB97M-V": 59.4, "PBE0-D3(BJ)": 57.9, "r²SCAN-D4": 46.9, "LC-ωPBE-D3(BJ)": 58.2, "ωB97M-V in C-PCM": 59.5}, {"member": "Sn(OH)F₂–OSn(OH)₃", "note": "Hydrolysis.", "ωB97M-V": 53.6, "PBE0-D3(BJ)": 51.5, "r²SCAN-D4": 56.7, "LC-ωPBE-D3(BJ)": 56.0, "ωB97M-V in C-PCM": 55.3}, {"member": "Ti(OH)F₂–OTi(OH)₃", "note": "Hydrolysis.", "ωB97M-V": 37.3, "PBE0-D3(BJ)": 45.2, "r²SCAN-D4": 43.5, "LC-ωPBE-D3(BJ)": 36.4, "ωB97M-V in C-PCM": 47.4}, {"member": "Zr(OH)F₂–OZr(OH)₃", "note": "Hydrolysis.", "ωB97M-V": 62.4, "PBE0-D3(BJ)": 52.7, "r²SCAN-D4": 53.9, "LC-ωPBE-D3(BJ)": 61.8, "ωB97M-V in C-PCM": 72.8}, {"member": "Hf(OH)F₂–OHf(OH)₃", "note": "Hydrolysis.", "ωB97M-V": 64.8, "PBE0-D3(BJ)": 58.6, "r²SCAN-D4": 59.9, "LC-ωPBE-D3(BJ)": 66.1, "ωB97M-V in C-PCM": 75.4}], "agreement": {"margin": 4.0, "all methods": {"on_each_member's_sign": {"agree": 6, "disagree": 0}, "on_each_pair's_order": {"agree": 5, "disagree": 4, "too_close_to_tell": 6}}, "PBE0-D3(BJ) against ωB97M-V": {"on_each_member's_sign": {"agree": 6, "disagree": 0}, "on_each_pair's_order": {"agree": 8, "disagree": 0, "too_close_to_tell": 7}, "mean_difference": -3.08, "mean_absolute_difference_as_percent_of_the_mean_size": 10.2, "mean_absolute_difference_in_changes_between_members_as_percent_of_their_mean_size": 65.9}, "r²SCAN-D4 against ωB97M-V": {"on_each_member's_sign": {"agree": 6, "disagree": 0}, "on_each_pair's_order": {"agree": 6, "disagree": 2, "too_close_to_tell": 7}, "mean_difference": -4.12, "mean_absolute_difference_as_percent_of_the_mean_size": 12.8, "mean_absolute_difference_in_changes_between_members_as_percent_of_their_mean_size": 80.0}, "LC-ωPBE-D3(BJ) against ωB97M-V": {"on_each_member's_sign": {"agree": 6, "disagree": 0}, "on_each_pair's_order": {"agree": 9, "disagree": 0, "too_close_to_tell": 6}, "mean_difference": 0.0667, "mean_absolute_difference_as_percent_of_the_mean_size": 2.1, "mean_absolute_difference_in_changes_between_members_as_percent_of_their_mean_size": 15.0}, "ωB97M-V in C-PCM against ωB97M-V": {"on_each_member's_sign": {"agree": 6, "disagree": 0}, "on_each_pair's_order": {"agree": 10, "disagree": 0, "too_close_to_tell": 5}, "mean_difference": 4.93, "mean_absolute_difference_as_percent_of_the_mean_size": 10.7, "mean_absolute_difference_in_changes_between_members_as_percent_of_their_mean_size": 66.2}}}, {"quantity": "the path's highest free energy above the separate reactants at 25 °C, in kJ/mol", "methods_and_checks": ["Each cluster is a free molecule, whose name gives the bond that breaks after a dash, or as atoms 1 and 2 of its SMILES, and one step's rate isn't a film's etch rate. The functionals' values are def2-TZVPD single points by PySCF 2.15.1, in SMD water unless another continuum is named, on B3LYP-D4's structures, which a learned potential proposed, and with B3LYP-D4's vibrations. Any CCSD(T) is Psi4 1.11's DLPNO, with MP2's correction to the basis limit and ωB97M-V's solvation. The separate reactants are the cluster alone, and the etchant with its waters, each at 1 mol/L but for water, which is pure. Every method's barrier is along the path whose top is the lowest found by ωB97M-V, though it may start from a minimum beside that path, and every method's highest free energy is on that same path, which needn't be the lowest by the other methods. These calculations missed their check against measurements. ωB97M-V's barriers are 13 kJ/mol (17%) off on average for molecules in water, and order 49 of 53 clearly different pairs rightly, but its differences are about as far off as the measured ones are large. Against films' etch rates it's 27 kJ/mol (30%) off for Si, Ge and their compounds, and 44 (54%) too low for metals' oxides. It orders only 24 of 35 clear pairs of films rightly, and wrongly makes nitride faster than silica in dilute HF, and Ge slower than Si in H₂O₂.", "Water's own path also runs in such a bath, so a barrier above water's doesn't mean that this etchant slows the step.", {"for": ["Sn(OH)F₂–OSn(OH)₃", "Ti(OH)F₂–OTi(OH)₃", "Zr(OH)F₂–OZr(OH)₃", "Hf(OH)F₂–OHf(OH)₃"], "about": "A metal starts with at most four neighbours here, fewer than it has in many solids, and so may react far more easily than its film. Its levels include its uptake of water, which is taken to be fast, so they aren't like for like with a nonmetal's. It can take up only the case's own few waters, which it shares with any second metal, so it may still have too few."}], "members": [{"member": "Si(OH)F₂–OSi(OH)₃", "ωB97M-V": -10.7, "PBE0-D3(BJ)": -8.6, "r²SCAN-D4": -16.6, "LC-ωPBE-D3(BJ)": -3.0, "ωB97M-V in C-PCM": -17.5}, {"member": "Ge(OH)F₂–OGe(OH)₃", "ωB97M-V": -18.6, "LC-ωPBE-D3(BJ)": -8.1}, {"member": "Sn(OH)F₂–OSn(OH)₃", "ωB97M-V": -162.8, "PBE0-D3(BJ)": -138.8, "r²SCAN-D4": -165.4, "LC-ωPBE-D3(BJ)": -151.9, "ωB97M-V in C-PCM": -186.2}, {"member": "Ti(OH)F₂–OTi(OH)₃", "ωB97M-V": -37.3, "PBE0-D3(BJ)": -25.3, "r²SCAN-D4": -33.2, "LC-ωPBE-D3(BJ)": -32.9, "ωB97M-V in C-PCM": -47.9}, {"member": "Zr(OH)F₂–OZr(OH)₃", "ωB97M-V": -88.7, "PBE0-D3(BJ)": -62.1, "r²SCAN-D4": -83.5, "LC-ωPBE-D3(BJ)": -79.7, "ωB97M-V in C-PCM": -148.3}, {"member": "Hf(OH)F₂–OHf(OH)₃", "ωB97M-V": -113.4, "PBE0-D3(BJ)": -83.0, "r²SCAN-D4": -103.4, "LC-ωPBE-D3(BJ)": -103.5, "ωB97M-V in C-PCM": -172.7}]}]}